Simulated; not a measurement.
{"material": "amorphous Si₅₁Mg₄₀Ta₉ oxide", "family": "silicate, aluminate and oxynitride glasses", "design": {"Al": 0, "Mg": 40, "Sr": 0, "La": 0, "Y": 0, "Sc": 0, "Ta": 9, "Ti": 0, "nitrogen": 0}, "nominal_atomic_percent": {"Si": 19.28, "Mg": 15.12, "Ta": 3.4, "O": 62.19}, "method": "One small cell of this glass, which a learned potential quenched from the melt. r²SCAN in the DFT code relaxed the atoms without spin, in a cell whose volume the potential had set, and HSE06 was run on the result. A gap lies between a cell's highest filled and lowest empty levels at Γ, so tail and defect states count. The formation energy is from the elements' crystals and O₂ and N₂ molecules, with no correction. The quench is many orders of magnitude faster than any real melt's, and the glass has no hydrogen or pores, so a deposited film may be denser or lighter. This composition may crystallise or unmix when it is really melted.", "check_against_measurements": "None of these values has been checked against measurements.", "atoms_in_the_cell": {"Mg": 12, "O": 52, "Si": 15, "Ta": 4}, "shows_crystalline_order": false, "formation_energy_ev_per_atom": -2.913, "r2scan_gap_ev": 4.235, "hse06_gap_ev": 5.402, "relaxation": {"converged": true, "steps": 6, "energy_change_ev": -0.173, "largest_force_left_ev_per_angstrom": 0.037}, "structure_from_the_learned_potential": {"cubic_cell_side_angstrom": 10.323, "positions_angstrom": {"Mg": [[6.044, 7.466, 2.821], [1.662, 0.739, 4.317], [1.732, 8.503, 7.199], [2.91, 0.317, 9.161], [4.506, 5.291, 0.1], [9.849, 7.947, 5.586], [10.113, 3.502, 5.547], [4.495, 10.006, 3.354], [8.321, 9.077, 8.348], [3.78, 2.702, 3.683], [2.13, 5.188, 1.837], [7.844, 3.87, 7.404]], "O": [[4.877, 1.225, 9.502], [6.485, 2.39, 7.647], [0.096, 8.0, 3.448], [3.167, 9.833, 7.21], [5.41, 9.133, 1.778], [6.725, 8.831, 9.439], [5.095, 6.6, 9.003], [4.794, 1.487, 2.452], [3.489, 8.828, 10.099], [5.558, 3.767, 4.487], [2.318, 6.626, 3.337], [1.366, 7.902, 8.976], [5.524, 8.735, 4.415], [1.347, 1.147, 8.356], [0.123, 5.811, 1.468], [5.627, 5.049, 6.856], [8.028, 1.398, 0.942], [8.036, 8.092, 5.08], [8.108, 4.059, 5.415], [7.726, 3.114, 2.975], [8.725, 3.915, 0.673], [9.281, 7.406, 7.559], [9.432, 2.805, 7.408], [7.879, 6.947, 2.475], [1.4, 8.186, 1.32], [0.243, 1.123, 1.207], [5.991, 6.347, 4.619], [7.039, 1.709, 5.094], [1.054, 3.622, 0.797], [1.929, 2.183, 2.935], [1.552, 7.129, 5.812], [5.483, 6.629, 1.162], [9.055, 9.389, 1.401], [6.262, 3.271, 0.813], [5.564, 0.185, 6.564], [8.152, 0.306, 7.075], [10.06, 5.162, 9.181], [3.608, 1.001, 4.886], [2.791, 6.258, 0.321], [1.029, 4.72, 4.734], [3.737, 3.933, 1.673], [6.219, 7.628, 6.917], [9.368, 0.137, 9.294], [3.552, 5.281, 5.167], [7.574, 5.66, 8.359], [3.933, 2.08, 7.2], [8.885, 7.248, 10.136], [0.459, 1.665, 5.516], [4.549, 3.682, 9.272], [0.245, 9.568, 6.502], [2.461, 9.391, 3.461], [2.707, 1.592, 0.473]], "Si": [[2.24, 7.711, 10.263], [5.141, 5.155, 5.294], [6.512, 7.862, 5.31], [7.709, 2.9, 1.375], [1.644, 8.118, 2.961], [2.039, 5.926, 4.885], [10.125, 4.62, 0.402], [6.114, 6.306, 7.824], [1.471, 2.113, 1.395], [9.068, 6.413, 8.776], [6.871, 1.101, 6.585], [9.262, 0.419, 0.54], [7.158, 3.197, 4.463], [3.994, 0.619, 6.419], [4.97, 2.427, 8.384]], "Ta": [[5.354, 8.233, 0.138], [9.349, 7.544, 1.706], [10.217, 1.015, 7.283], [4.545, 2.388, 0.86]]}}, "structure_relaxed_by_dft": {"cubic_cell_side_angstrom": 10.323, "positions_angstrom": {"Mg": [[6.014, 7.487, 2.783], [1.641, 0.709, 4.35], [1.775, 8.493, 7.192], [2.906, 0.339, 9.169], [4.497, 5.329, 0.049], [9.83, 7.983, 5.615], [10.156, 3.513, 5.581], [4.464, 9.999, 3.346], [8.326, 9.08, 8.387], [3.744, 2.691, 3.747], [2.1, 5.214, 1.796], [7.859, 3.863, 7.409]], "O": [[4.835, 1.245, 9.535], [6.504, 2.38, 7.687], [0.104, 7.958, 3.427], [3.186, 9.86, 7.244], [5.347, 9.134, 1.743], [6.693, 8.866, 9.445], [5.056, 6.622, 8.954], [4.749, 1.508, 2.481], [3.462, 8.831, 10.036], [5.589, 3.753, 4.485], [2.347, 6.63, 3.292], [1.33, 7.898, 8.951], [5.512, 8.733, 4.392], [1.363, 1.202, 8.368], [0.095, 5.796, 1.459], [5.623, 5.062, 6.818], [7.986, 1.343, 0.912], [8.035, 8.16, 5.055], [8.134, 4.098, 5.414], [7.78, 3.037, 3.006], [8.747, 3.838, 0.701], [9.246, 7.393, 7.568], [9.44, 2.797, 7.39], [7.874, 6.981, 2.493], [1.416, 8.194, 1.301], [0.208, 1.138, 1.238], [6.016, 6.36, 4.58], [7.084, 1.72, 5.147], [1.061, 3.621, 0.807], [1.915, 2.181, 2.964], [1.587, 7.123, 5.791], [5.51, 6.633, 1.111], [9.029, 9.375, 1.412], [6.254, 3.242, 0.882], [5.581, 0.187, 6.581], [8.177, 0.283, 7.101], [10.013, 5.143, 9.188], [3.606, 0.986, 4.902], [2.772, 6.258, 0.286], [1.053, 4.722, 4.68], [3.712, 3.954, 1.66], [6.234, 7.617, 6.88], [9.426, 0.11, 9.309], [3.573, 5.245, 5.091], [7.547, 5.642, 8.358], [3.953, 2.099, 7.203], [8.841, 7.234, 10.157], [0.526, 1.697, 5.557], [4.59, 3.699, 9.292], [0.298, 9.585, 6.493], [2.441, 9.393, 3.465], [2.701, 1.577, 0.516]], "Si": [[2.216, 7.719, 10.226], [5.174, 5.164, 5.251], [6.525, 7.879, 5.293], [7.706, 2.838, 1.402], [1.649, 8.119, 2.935], [2.06, 5.931, 4.84], [10.113, 4.594, 0.405], [6.096, 6.309, 7.805], [1.457, 2.108, 1.416], [9.037, 6.412, 8.794], [6.905, 1.085, 6.625], [9.258, 0.395, 0.544], [7.198, 3.19, 4.489], [4.013, 0.629, 6.437], [4.981, 2.435, 8.404]], "Ta": [[5.314, 8.244, 0.109], [9.342, 7.544, 1.721], [10.252, 1.017, 7.296], [4.517, 2.406, 0.892]]}}, "run_times": ["a learned potential's quench at 7 K/ps in LAMMPS, 4 melts to a run, 4 runs (400 to 402 atoms): 4,869 to 4,995 s each on 4 vCPUs (AMD EPYC).", "a learned potential's quench of 6 small cells in LAMMPS (79 atoms): 260 s on 4 vCPUs (Intel Xeon).", "r²SCAN relaxation, 6 runs (79 to 83 atoms): 21 to 99 s each on 16 vCPUs (AMD EPYC, Intel Xeon).", "r²SCAN single point, 6 runs (79 to 83 atoms): 5 to 10 s each on 16 vCPUs (AMD EPYC, Intel Xeon).", "HSE06 single point, 6 runs (79 to 83 atoms): 15 to 30 s each on 16 vCPUs (AMD EPYC)."]}